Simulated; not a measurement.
{"material": "P-3m1 MgO₂H₂(0001) on P4₂/mnm TiO₂(101)", "family": "junctions of semiconductors and insulators", "design": {"substrate": "TiO2", "film": "MgO2H2", "fit": 1}, "method": "One abrupt interface between two stoichiometric slabs in vacuum, at 0 K, with the film strained to the substrate. Indices are on the axes of each space group's standard setting. Each crystal was relaxed beforehand in r²SCAN+rVV10 in VASP. The learned potential PET-MAD ranked its faces and endings, and with D3 chose the arrangement, and but for magnetic metals and some other magnets set the film's thinning and inner displacements and each slab's far face, which DFT holds as they are. r²SCAN+rVV10 in our DFT code (PAW, 480 eV, dipole correction) relaxed up to 6 Å on each side of the interface, and the same atoms of each slab alone, for up to three pairs of endings. The values are those of the pair with the highest work of separation less the cost of its two cuts, which is the potential's less what the bare slabs gain in DFT. Band edges are those of the unstrained bulk crystals in HSE06, plus any spin–orbit shift from r²SCAN in VASP, lined up by the atoms' potentials in each slab's middle, and followed to the interface along any field there.", "check_against_measurements": {"summary": "The valence offsets were compared with published measurements on 103 pairs, whatever face was measured, and the conduction offsets on 40, many of them derived from measured gaps. They were 0.91 and 0.93 eV off (root mean square). Half of the valence offsets were within 0.38 eV, but 19 missed by over 1 eV, and the worst by 3.9 eV. Sorted afterwards, those with a face that is said to be made neutral by a partly filled plane, or with a warning of a field, did no better than predicting no change, and those with a gap of over 6 eV were about 1.2 eV off. The work and the dipole are unchecked. About a fifth of the library was added after this comparison: most of its magnets, ordered alloys and semimetals, every crystal of over 24 atoms, and those with Pr, Nd or a noble gas.", "properties": {"valence offset": {"bar": "missed, with a mean error in a change of 0.92 eV, against a bar of 0.35 and 1.76 for predicting no change", "least_change_taken_as_resolved": "0.95 eV"}, "conduction offset": {"bar": "missed, with a mean error in a change of 0.70 eV, against a bar of 0.35 and 1.42 for predicting no change", "least_change_taken_as_resolved": "0.95 eV"}}}, "warnings": ["Nothing tests how far the two crystals would react in time, or whether this interface could be grown. Other faces, endings or oxygen contents can give very different values."], "substrate": {"formula": "TiO2", "space_group": "P4_2/mnm", "lattice_lengths_A": [4.587, 4.587, 2.957], "face": "(101)", "cells_in_the_ending": 1, "outer_planes_before_relaxing": "O₂, Ti₂ at 0.8 Å, O₂ at 1.5 Å, O₂ at 2.5 Å", "on_the_relaxed_bare_face": "each element's outermost atom lies at a depth of 0.0 Å for O and 0.8 Å for Ti", "hse06_gap_eV": 3.37, "r2scan_rvv10_gap_without_spin_orbit_coupling_eV": 2.21, "spin_orbit_coupling_included": false, "bare_ionisation_energy_eV": 7.54, "bare_electron_affinity_eV": 4.16}, "film": {"formula": "MgO2H2", "space_group": "P-3m1", "lattice_lengths_A": [3.12, 3.12, 4.574], "face": "(0001)", "cells_in_the_ending": 1, "outer_planes_before_relaxing": "H, O at 1.0 Å, Mg at 2.0 Å", "on_the_relaxed_bare_face": "each element's outermost atom lies at a depth of 0.0 Å for H, 1.0 Å for O and 2.0 Å for Mg", "note": "The lattice lengths are the unstrained crystal's, and the bare levels the strained film's.", "hse06_gap_eV": 6.54, "r2scan_rvv10_gap_without_spin_orbit_coupling_eV": 5.34, "spin_orbit_coupling_included": false, "bare_ionisation_energy_eV": 5.5, "bare_electron_affinity_eV": -1.04}, "fit": "6 cells of MgO₂H₂(0001) on 2 of TiO₂(101), with [1-100] along [10-1], in 50.1 Å² and 216 atoms; the film is strained by +1.0% and −2.0% in the plane and +0.6% along its normal", "values": {"valence_offset_eV": 1.75, "conduction_offset_eV": 4.92, "work_of_separation_J_per_m2": 0.33, "shortest_distance_across_A": 1.87, "interface_dipole_eV": -0.28, "alignment": "staggered (type II), with the lower conduction edge in TiO₂ and the higher valence edge in MgO₂H₂"}, "standard_errors": {}, "definitions": {"valence_offset_eV": "The film's valence edge less the substrate's.", "conduction_offset_eV": "The film's conduction edge less the substrate's.", "work_of_separation_J_per_m2": "The energy to part the interface into two relaxed slabs, with the film still strained.", "shortest_distance_across_A": "The shortest distance between an atom of the substrate and one of the film.", "interface_dipole_eV": "How far joining raises the film's levels against the substrate's, from where a common vacuum level puts them."}, "search": ["the learned potential PET-MAD, with D3's dispersion, relaxed 32 placings, and has a work of separation of 0.53 J/m² for this one", "TiO₂ ends, before relaxing and in one cell of its face, in O₂, Ti₂ at 0.8 Å, O₂ at 1.5 Å, O₂ at 2.5 Å", "MgO₂H₂ ends, before relaxing and in one cell of its face, in H, O at 1.0 Å, Mg at 2.0 Å"], "other_endings": [], "bonding": "shortest distance across 1.87 Å (H–O, the film's atom first); contacts within 1.17 times their covalent radii and 0.7 Å of both atoms' shortest: none", "structure": {"cell_A": [[0.0, 5.458, 0.0], [-9.175, 0.0, 0.0], [0.0, 0.0, 51.84]], "symbols": "O O Ti Ti O O O O Ti Ti O O O O Ti Ti O O O O Ti Ti O O O O Ti Ti O O O O Ti Ti O O O O Ti Ti O O O O Ti Ti O O O O Ti Ti O O O O Ti Ti O O O O Ti Ti O O O O Ti Ti O O O O Ti Ti O O O O Ti Ti O O O O Ti Ti O O O O Ti Ti O O H O Mg O H H O Mg O H H O Mg O H H O Mg O H H O Mg O H H O Mg O H H O Mg O H H O Mg O H H O Mg O H H O Mg O H H O Mg O H H O Mg O H H O Mg O H H O Mg O H H O Mg O H H O Mg O H H O Mg O H H O Mg O H H O Mg O H H O Mg O H H O Mg O H H O Mg O H H O Mg O H H O Mg O H", "substrate_atoms": 96, "positions_from_the_learned_potential_A": [[-3.26, 4.52, 6.7], [-3.63, 1.8, 6.7], [-4.36, 0.34, 7.5], [-2.52, 3.07, 7.5], [-1.39, 1.43, 8.14], [-0.9, 4.16, 8.14], [-3.22, 2.94, 9.18], [-3.66, 0.21, 9.17], [-4.69, 4.09, 9.85], [-2.19, 1.36, 9.85], [-1.38, 5.3, 10.64], [-0.91, 2.57, 10.64], [-3.18, 1.35, 11.61], [-3.7, 4.08, 11.61], [-4.59, 2.55, 12.38], [-2.29, 5.28, 12.38], [-1.4, 3.73, 13.14], [-0.9, 1.0, 13.14], [-3.19, 5.24, 14.11], [-3.69, 2.51, 14.11], [-4.59, 0.95, 14.87], [-2.29, 3.68, 14.87], [-1.4, 2.12, 15.62], [-0.9, 4.85, 15.62], [-3.19, 3.63, 16.6], [-3.69, 0.91, 16.6], [-4.59, 4.81, 17.35], [-2.29, 2.08, 17.35], [-1.4, 0.52, 18.11], [-0.9, 3.25, 18.11], [-3.19, 2.03, 19.08], [-3.69, 4.76, 19.08], [-4.59, 3.2, 19.84], [-2.29, 0.48, 19.84], [-1.41, 4.4, 20.64], [-0.88, 1.67, 20.63], [-3.2, 0.46, 21.59], [-3.68, 3.19, 21.59], [-4.49, 1.67, 22.36], [-2.39, 4.4, 22.35], [-1.38, 2.8, 23.05], [-0.92, 0.08, 23.06], [-3.2, 4.3, 24.1], [-3.68, 1.57, 24.1], [-4.8, 5.38, 24.7], [-2.08, 2.65, 24.71], [-1.32, 1.22, 25.56], [-0.95, 3.94, 25.51], [-7.84, 4.52, 6.7], [-8.21, 1.8, 6.7], [-8.95, 0.34, 7.5], [-7.11, 3.07, 7.5], [-5.98, 1.43, 8.14], [-5.49, 4.16, 8.14], [-7.81, 2.94, 9.18], [-8.25, 0.21, 9.17], [-0.11, 4.09, 9.85], [-6.77, 1.36, 9.85], [-5.97, 5.3, 10.64], [-5.5, 2.57, 10.64], [-7.77, 1.35, 11.61], [-8.28, 4.08, 11.61], [0.0, 2.55, 12.38], [-6.88, 5.28, 12.38], [-5.98, 3.73, 13.14], [-5.49, 1.0, 13.14], [-7.78, 5.24, 14.11], [-8.28, 2.51, 14.11], [0.0, 0.95, 14.87], [-6.88, 3.68, 14.87], [-5.98, 2.12, 15.62], [-5.49, 4.85, 15.62], [-7.78, 3.63, 16.6], [-8.28, 0.91, 16.6], [0.0, 4.81, 17.35], [-6.88, 2.08, 17.35], [-5.98, 0.52, 18.11], [-5.49, 3.25, 18.11], [-7.78, 2.03, 19.08], [-8.28, 4.76, 19.08], [0.0, 3.2, 19.84], [-6.88, 0.48, 19.84], [-6.0, 4.4, 20.63], [-5.47, 1.67, 20.64], [-7.79, 0.46, 21.59], [-8.26, 3.19, 21.59], [-9.07, 1.67, 22.36], [-6.98, 4.4, 22.36], [-5.96, 2.81, 23.06], [-5.5, 0.07, 23.04], [-7.78, 4.33, 24.1], [-8.28, 1.6, 24.1], [-0.21, 5.4, 24.71], [-6.67, 2.67, 24.72], [-5.93, 1.21, 25.51], [-5.56, 3.96, 25.56], [-1.15, 0.41, 45.14], [-1.16, 0.43, 44.19], [-8.8, 4.97, 43.16], [-8.8, 1.32, 42.11], [-8.81, 1.34, 41.15], [-1.16, 0.41, 40.52], [-1.16, 0.43, 39.56], [-8.8, 4.97, 38.52], [-8.8, 1.32, 37.47], [-8.8, 1.34, 36.51], [-1.16, 0.41, 35.92], [-1.16, 0.43, 34.96], [-8.8, 4.97, 33.91], [-8.8, 1.32, 32.87], [-8.9, 1.38, 31.92], [-1.13, 0.26, 31.29], [-1.15, 0.42, 30.34], [-8.81, 4.97, 29.19], [-8.83, 1.33, 28.21], [-9.09, 1.48, 27.3], [-4.21, 0.41, 45.14], [-4.21, 0.43, 44.19], [-2.68, 4.97, 43.16], [-2.68, 1.32, 42.11], [-2.69, 1.34, 41.15], [-4.21, 0.41, 40.52], [-4.21, 0.43, 39.56], [-2.69, 4.97, 38.52], [-2.69, 1.32, 37.47], [-2.68, 1.34, 36.51], [-4.21, 0.41, 35.92], [-4.21, 0.43, 34.96], [-2.69, 4.97, 33.91], [-2.69, 1.32, 32.87], [-2.59, 1.36, 31.91], [-4.08, 0.43, 31.29], [-4.2, 0.43, 30.34], [-2.69, 4.96, 29.22], [-2.66, 1.32, 28.26], [-2.42, 1.24, 27.33], [-2.68, 3.14, 45.14], [-2.68, 3.16, 44.19], [-1.16, 2.24, 43.16], [-1.15, 4.05, 42.11], [-1.16, 4.07, 41.15], [-2.68, 3.14, 40.52], [-2.69, 3.16, 39.56], [-1.16, 2.24, 38.52], [-1.16, 4.05, 37.47], [-1.16, 4.06, 36.51], [-2.68, 3.14, 35.92], [-2.69, 3.16, 34.96], [-1.16, 2.24, 33.91], [-1.16, 4.05, 32.87], [-1.15, 3.96, 31.91], [-2.81, 3.18, 31.29], [-2.7, 3.16, 30.34], [-1.16, 2.24, 29.31], [-1.17, 4.01, 28.28], [-1.14, 3.99, 27.32], [-7.27, 0.41, 45.14], [-7.27, 0.43, 44.19], [-5.74, 4.97, 43.16], [-5.74, 1.32, 42.11], [-5.75, 1.34, 41.15], [-7.27, 0.41, 40.52], [-7.27, 0.43, 39.56], [-5.74, 4.97, 38.52], [-5.74, 1.32, 37.47], [-5.74, 1.34, 36.51], [-7.27, 0.41, 35.92], [-7.27, 0.43, 34.96], [-5.74, 4.97, 33.91], [-5.74, 1.32, 32.87], [-5.71, 1.23, 31.91], [-7.4, 0.49, 31.26], [-7.3, 0.44, 30.31], [-5.74, 4.97, 29.31], [-5.73, 1.28, 28.28], [-5.76, 1.26, 27.32], [-5.74, 3.14, 45.14], [-5.74, 3.16, 44.19], [-4.21, 2.24, 43.16], [-4.21, 4.05, 42.11], [-4.22, 4.07, 41.15], [-5.74, 3.14, 40.52], [-5.74, 3.16, 39.56], [-4.21, 2.24, 38.52], [-4.21, 4.05, 37.47], [-4.21, 4.06, 36.51], [-5.74, 3.14, 35.92], [-5.74, 3.16, 34.96], [-4.21, 2.24, 33.91], [-4.21, 4.05, 32.87], [-4.32, 4.07, 31.92], [-5.8, 3.0, 31.28], [-5.75, 3.15, 30.34], [-4.21, 2.23, 29.22], [-4.25, 4.04, 28.26], [-4.49, 3.96, 27.33], [-8.8, 3.14, 45.14], [-8.8, 3.16, 44.19], [-7.27, 2.24, 43.16], [-7.27, 4.05, 42.11], [-7.28, 4.07, 41.15], [-8.8, 3.14, 40.52], [-8.8, 3.16, 39.56], [-7.27, 2.24, 38.52], [-7.27, 4.05, 37.47], [-7.27, 4.06, 36.51], [-8.8, 3.14, 35.92], [-8.8, 3.16, 34.96], [-7.27, 2.24, 33.91], [-7.27, 4.05, 32.87], [-7.19, 4.13, 31.92], [-8.65, 3.19, 31.26], [-8.78, 3.16, 30.31], [-7.27, 2.24, 29.18], [-7.25, 4.06, 28.21], [-7.0, 4.23, 27.3]], "relaxed_positions_A": [[-3.26, 4.52, 6.7], [-3.63, 1.8, 6.7], [-4.36, 0.34, 7.5], [-2.52, 3.07, 7.5], [-1.39, 1.43, 8.14], [-0.9, 4.16, 8.14], [-3.22, 2.94, 9.18], [-3.66, 0.21, 9.17], [-4.69, 4.09, 9.85], [-2.19, 1.36, 9.85], [-1.38, 5.3, 10.64], [-0.91, 2.57, 10.64], [-3.18, 1.35, 11.61], [-3.7, 4.08, 11.61], [-4.59, 2.55, 12.38], [-2.29, 5.28, 12.38], [-1.4, 3.73, 13.14], [-0.9, 1.0, 13.14], [-3.19, 5.24, 14.11], [-3.69, 2.51, 14.11], [-4.59, 0.95, 14.87], [-2.29, 3.68, 14.87], [-1.4, 2.12, 15.62], [-0.9, 4.85, 15.62], [-3.19, 3.63, 16.6], [-3.69, 0.91, 16.6], [-4.59, 4.81, 17.35], [-2.29, 2.08, 17.35], [-1.4, 0.52, 18.11], [-0.9, 3.25, 18.11], [-3.19, 2.03, 19.08], [-3.69, 4.76, 19.08], [-4.59, 3.2, 19.84], [-2.29, 0.48, 19.84], [-1.4, 4.4, 20.61], [-0.89, 1.67, 20.6], [-3.2, 0.45, 21.57], [-3.69, 3.18, 21.57], [-4.51, 1.66, 22.36], [-2.38, 4.39, 22.36], [-1.4, 2.78, 23.03], [-0.91, 0.05, 23.05], [-3.2, 4.32, 24.07], [-3.68, 1.59, 24.07], [-4.77, 5.37, 24.72], [-2.11, 2.64, 24.72], [-1.32, 1.22, 25.51], [-0.96, 3.94, 25.46], [-7.84, 4.52, 6.7], [-8.21, 1.8, 6.7], [-8.95, 0.34, 7.5], [-7.11, 3.07, 7.5], [-5.98, 1.43, 8.14], [-5.49, 4.16, 8.14], [-7.81, 2.94, 9.18], [-8.25, 0.21, 9.17], [-0.11, 4.09, 9.85], [-6.77, 1.36, 9.85], [-5.97, 5.3, 10.64], [-5.5, 2.57, 10.64], [-7.77, 1.35, 11.61], [-8.28, 4.08, 11.61], [0.0, 2.55, 12.38], [-6.88, 5.28, 12.38], [-5.98, 3.73, 13.14], [-5.49, 1.0, 13.14], [-7.78, 5.24, 14.11], [-8.28, 2.51, 14.11], [0.0, 0.95, 14.87], [-6.88, 3.68, 14.87], [-5.98, 2.12, 15.62], [-5.49, 4.85, 15.62], [-7.78, 3.63, 16.6], [-8.28, 0.91, 16.6], [0.0, 4.81, 17.35], [-6.88, 2.08, 17.35], [-5.98, 0.52, 18.11], [-5.49, 3.25, 18.11], [-7.78, 2.03, 19.08], [-8.28, 4.76, 19.08], [0.0, 3.2, 19.84], [-6.88, 0.48, 19.84], [-5.99, 4.4, 20.6], [-5.48, 1.67, 20.61], [-7.79, 0.45, 21.57], [-8.27, 3.18, 21.57], [-9.09, 1.65, 22.36], [-6.97, 4.38, 22.36], [-5.98, 2.78, 23.05], [-5.48, 0.05, 23.03], [-7.77, 4.35, 24.06], [-8.28, 1.62, 24.06], [-0.19, 5.39, 24.74], [-6.7, 2.66, 24.74], [-5.92, 1.21, 25.46], [-5.56, 3.95, 25.51], [-1.15, 0.41, 45.13], [-1.16, 0.43, 44.18], [-8.8, 4.97, 43.15], [-8.8, 1.32, 42.1], [-8.81, 1.34, 41.15], [-1.16, 0.41, 40.51], [-1.16, 0.43, 39.55], [-8.8, 4.97, 38.51], [-8.8, 1.32, 37.47], [-8.8, 1.33, 36.5], [-1.16, 0.41, 35.91], [-1.16, 0.43, 34.95], [-8.8, 4.97, 33.91], [-8.8, 1.32, 32.86], [-8.91, 1.4, 31.91], [-1.13, 0.27, 31.29], [-1.15, 0.41, 30.34], [-8.81, 4.96, 29.23], [-8.82, 1.32, 28.19], [-9.12, 1.54, 27.3], [-4.21, 0.41, 45.13], [-4.21, 0.43, 44.18], [-2.68, 4.97, 43.15], [-2.68, 1.32, 42.1], [-2.69, 1.34, 41.15], [-4.21, 0.41, 40.51], [-4.21, 0.43, 39.55], [-2.69, 4.97, 38.51], [-2.69, 1.32, 37.47], [-2.68, 1.33, 36.5], [-4.21, 0.41, 35.91], [-4.21, 0.43, 34.95], [-2.69, 4.97, 33.91], [-2.69, 1.32, 32.86], [-2.59, 1.37, 31.91], [-4.07, 0.43, 31.29], [-4.2, 0.41, 30.33], [-2.69, 4.95, 29.25], [-2.66, 1.3, 28.24], [-2.38, 1.19, 27.33], [-2.68, 3.14, 45.13], [-2.68, 3.16, 44.18], [-1.16, 2.24, 43.15], [-1.15, 4.05, 42.1], [-1.16, 4.07, 41.15], [-2.68, 3.14, 40.51], [-2.69, 3.16, 39.55], [-1.16, 2.24, 38.51], [-1.16, 4.05, 37.47], [-1.16, 4.06, 36.5], [-2.68, 3.14, 35.91], [-2.69, 3.16, 34.95], [-1.16, 2.24, 33.91], [-1.16, 4.05, 32.86], [-1.15, 3.95, 31.91], [-2.82, 3.18, 31.29], [-2.7, 3.14, 30.33], [-1.16, 2.23, 29.35], [-1.16, 4.01, 28.28], [-1.13, 3.98, 27.32], [-7.27, 0.41, 45.13], [-7.27, 0.43, 44.18], [-5.74, 4.97, 43.15], [-5.74, 1.32, 42.1], [-5.75, 1.34, 41.15], [-7.27, 0.41, 40.51], [-7.27, 0.43, 39.55], [-5.74, 4.97, 38.51], [-5.74, 1.32, 37.47], [-5.74, 1.33, 36.5], [-7.27, 0.41, 35.91], [-7.27, 0.43, 34.95], [-5.74, 4.97, 33.91], [-5.74, 1.32, 32.86], [-5.72, 1.23, 31.91], [-7.43, 0.5, 31.26], [-7.3, 0.43, 30.3], [-5.74, 4.96, 29.35], [-5.73, 1.28, 28.28], [-5.75, 1.25, 27.32], [-5.74, 3.14, 45.13], [-5.74, 3.16, 44.18], [-4.21, 2.24, 43.15], [-4.21, 4.05, 42.1], [-4.22, 4.07, 41.15], [-5.74, 3.14, 40.51], [-5.74, 3.16, 39.55], [-4.21, 2.24, 38.51], [-4.21, 4.05, 37.47], [-4.21, 4.06, 36.5], [-5.74, 3.14, 35.91], [-5.74, 3.16, 34.95], [-4.21, 2.24, 33.91], [-4.21, 4.05, 32.86], [-4.33, 4.08, 31.91], [-5.8, 3.0, 31.28], [-5.75, 3.14, 30.33], [-4.21, 2.22, 29.26], [-4.24, 4.03, 28.24], [-4.52, 3.91, 27.33], [-8.8, 3.14, 45.13], [-8.8, 3.16, 44.18], [-7.27, 2.24, 43.15], [-7.27, 4.05, 42.1], [-7.28, 4.07, 41.15], [-8.8, 3.14, 40.51], [-8.8, 3.16, 39.55], [-7.27, 2.24, 38.51], [-7.27, 4.05, 37.47], [-7.27, 4.06, 36.5], [-8.8, 3.14, 35.91], [-8.8, 3.16, 34.95], [-7.27, 2.24, 33.91], [-7.27, 4.05, 32.86], [-7.18, 4.15, 31.91], [-8.63, 3.2, 31.26], [-8.77, 3.16, 30.3], [-7.27, 2.23, 29.22], [-7.26, 4.05, 28.19], [-6.97, 4.28, 27.3]], "largest_force_eV_per_A": 0.014}, "run_times": ["structure search with the learned potential PET-MAD and D3 (216 atoms): 445 s on 16 vCPUs (Intel Xeon).", "r²SCAN+rVV10 potentials and edges of a bulk crystal in our DFT code, 2 runs (5 to 6 atoms): 3 to 4 s each on 16 vCPUs (AMD EPYC).", "HSE06 band edges of a bulk crystal in our DFT code, 2 runs (5 to 6 atoms): 6 to 7 s each on 16 vCPUs (AMD EPYC).", "r²SCAN+rVV10 relaxation of a slab in our DFT code, 3 runs (96 to 216 atoms): 68 to 424 s each on 16 vCPUs (Intel Xeon).", "r²SCAN+rVV10 single point of a slab in our DFT code, 3 runs (96 to 216 atoms): 24 to 148 s each on 16 vCPUs (Intel Xeon)."]}